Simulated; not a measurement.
{"material": "Pm-3m RbAu(110) on Fm-3m CaSe(100)", "family": "junctions of semiconductors and insulators", "design": {"substrate": "CaSe", "film": "RbAu", "fit": 1}, "method": "One abrupt interface between two stoichiometric slabs in vacuum, at 0 K, with the film strained to the substrate. Indices are on the axes of each space group's standard setting. Each crystal was relaxed beforehand in r²SCAN+rVV10 in VASP. The learned potential PET-MAD ranked its faces and endings, and with D3 chose the arrangement, and but for magnetic metals and some other magnets set the film's thinning and inner displacements and each slab's far face, which DFT holds as they are. r²SCAN+rVV10 in our DFT code (PAW, 480 eV, dipole correction) relaxed up to 6 Å on each side of the interface, and the same atoms of each slab alone, for up to three pairs of endings. The values are those of the pair with the highest work of separation less the cost of its two cuts, which is the potential's less what the bare slabs gain in DFT. Band edges are those of the unstrained bulk crystals in HSE06, plus any spin–orbit shift from r²SCAN in VASP, lined up by the atoms' potentials in each slab's middle, and followed to the interface along any field there.", "check_against_measurements": {"summary": "The valence offsets were compared with published measurements on 103 pairs, whatever face was measured, and the conduction offsets on 40, many of them derived from measured gaps. They were 0.91 and 0.93 eV off (root mean square). Half of the valence offsets were within 0.38 eV, but 19 missed by over 1 eV, and the worst by 3.9 eV. Sorted afterwards, those with a face that is said to be made neutral by a partly filled plane, or with a warning of a field, did no better than predicting no change, and those with a gap of over 6 eV were about 1.2 eV off. The work and the dipole are unchecked. About a fifth of the library was added after this comparison: most of its magnets, ordered alloys and semimetals, every crystal of over 24 atoms, and those with Pr, Nd or a noble gas.", "properties": {"valence offset": {"bar": "missed, with a mean error in a change of 0.92 eV, against a bar of 0.35 and 1.76 for predicting no change", "least_change_taken_as_resolved": "0.95 eV"}, "conduction offset": {"bar": "missed, with a mean error in a change of 0.70 eV, against a bar of 0.35 and 1.42 for predicting no change", "least_change_taken_as_resolved": "0.95 eV"}}}, "known_limit": "Our DFT code often warns that a k-mesh, which is shifted off Γ, lacks the crystal's symmetry. For 107 bulk crystals with that warning, the HSE06 gaps were within 0.1 eV of VASP's. Its effect on the slabs is untested.", "warnings": ["Nothing tests how far the two crystals would react in time, or whether this interface could be grown. Other faces, endings or oxygen contents can give very different values."], "substrate": {"formula": "CaSe", "space_group": "Fm-3m", "lattice_lengths_A": [5.92, 5.92, 5.92], "face": "(100)", "cells_in_the_ending": 1, "outer_planes_before_relaxing": "CaSe, CaSe at 3.0 Å", "on_the_relaxed_bare_face": "each element's outermost atom lies at a depth of 0.0 Å for Se and 0.1 Å for Ca", "hse06_gap_eV": 2.85, "r2scan_rvv10_gap_without_spin_orbit_coupling_eV": 2.46, "spin_orbit_coupling_included": true, "bare_ionisation_energy_eV": 5.03, "bare_electron_affinity_eV": 2.19}, "film": {"formula": "RbAu", "space_group": "Pm-3m", "lattice_lengths_A": [4.047, 4.047, 4.047], "face": "(110)", "cells_in_the_ending": 1, "outer_planes_before_relaxing": "RbAu, RbAu at 2.9 Å", "on_the_relaxed_bare_face": "each element's outermost atom lies at a depth of 0.0 Å for Rb and 0.1 Å for Au", "note": "The lattice lengths are the unstrained crystal's, and the bare levels the strained film's.", "hse06_gap_eV": 0.18, "r2scan_rvv10_gap_without_spin_orbit_coupling_eV": 0.38, "spin_orbit_coupling_included": true, "bare_ionisation_energy_eV": 2.91, "bare_electron_affinity_eV": 2.73}, "fit": "3 cells of RbAu(110) on 4 of CaSe(100), with [1-10] along [001], in 70.1 Å² and 104 atoms; the film is strained by +3.5% and −2.5% in the plane and +0.7% along its normal", "values": {"valence_offset_eV": 1.55, "conduction_offset_eV": -1.12, "work_of_separation_J_per_m2": 0.43, "shortest_distance_across_A": 3.15, "interface_dipole_eV": -0.57, "alignment": "straddling (type I), with the lower conduction edge in RbAu and the higher valence edge in RbAu"}, "standard_errors": {}, "definitions": {"valence_offset_eV": "The film's valence edge less the substrate's.", "conduction_offset_eV": "The film's conduction edge less the substrate's.", "work_of_separation_J_per_m2": "The energy to part the interface into two relaxed slabs, with the film still strained.", "shortest_distance_across_A": "The shortest distance between an atom of the substrate and one of the film.", "interface_dipole_eV": "How far joining raises the film's levels against the substrate's, from where a common vacuum level puts them."}, "search": ["the learned potential PET-MAD, with D3's dispersion, relaxed 32 placings, and has a work of separation of 0.48 J/m² for this one", "CaSe ends, before relaxing and in one cell of its face, in CaSe, CaSe at 3.0 Å", "RbAu ends, before relaxing and in one cell of its face, in RbAu, RbAu at 2.9 Å"], "other_endings": [], "bonding": "shortest distance across 3.15 Å (Au–Ca, the film's atom first); contacts within 1.17 times their covalent radii and 0.7 Å of both atoms' shortest: Au–Ca 5.7 per nm² at 3.15–3.58 Å, Rb–Se 5.7 per nm² at 3.49–3.76 Å, Rb–Ca 4.3 per nm² at 3.68–3.81 Å", "structure": {"cell_A": [[4.186, 4.186, 0.0], [-8.373, 8.373, 0.0], [0.0, 0.0, 56.0]], "symbols": "Ca Se Ca Se Ca Se Ca Se Ca Se Ca Se Ca Se Ca Se Ca Se Ca Se Ca Se Ca Se Ca Se Ca Se Ca Se Ca Se Ca Se Ca Se Ca Se Ca Se Ca Se Ca Se Ca Se Ca Se Ca Se Ca Se Ca Se Ca Se Rb Au Rb Au Rb Au Rb Au Rb Au Rb Au Rb Au Rb Au Rb Au Rb Au Rb Au Rb Au Rb Au Rb Au Rb Au Rb Au Rb Au Rb Au Rb Au Rb Au Rb Au Rb Au Rb Au Rb Au", "substrate_atoms": 56, "positions_from_the_learned_potential_A": [[0.0, 8.37, 7.68], [-2.09, 6.28, 7.57], [-2.09, 6.28, 10.53], [-0.0, 8.37, 10.58], [-4.19, 4.19, 13.51], [-2.09, 6.28, 13.51], [-2.09, 6.28, 16.47], [-4.19, 4.19, 16.47], [-4.19, 4.19, 19.43], [-2.09, 6.28, 19.43], [-2.11, 6.25, 22.4], [-0.02, 8.35, 22.39], [-0.1, 8.3, 25.3], [-2.18, 6.21, 25.39], [-4.19, 8.37, 7.68], [-2.09, 10.46, 7.57], [-6.28, 6.28, 10.53], [-4.19, 8.37, 10.58], [-4.19, 8.37, 13.51], [-2.09, 10.47, 13.51], [-6.28, 6.28, 16.47], [-4.19, 8.37, 16.47], [-4.19, 8.37, 19.43], [-2.09, 10.47, 19.43], [-6.25, 6.3, 22.37], [-4.16, 8.4, 22.38], [-4.1, 8.49, 25.25], [-6.2, 6.36, 25.31], [-4.19, 12.56, 7.68], [-6.28, 10.46, 7.57], [-6.28, 10.47, 10.53], [4.18, 4.19, 10.58], [0.0, 0.0, 13.51], [2.09, 2.09, 13.51], [2.09, 2.09, 16.47], [0.0, 0.0, 16.47], [0.0, 0.0, 19.43], [2.09, 2.09, 19.43], [2.07, 2.07, 22.38], [4.16, 4.16, 22.38], [-4.26, 12.44, 25.27], [-6.36, 10.38, 25.33], [0.0, 4.19, 7.68], [2.09, 6.28, 7.57], [-2.09, 2.09, 10.53], [-0.0, 4.19, 10.58], [0.0, 4.19, 13.51], [2.09, 6.28, 13.51], [-2.09, 2.09, 16.47], [0.0, 4.19, 16.47], [0.0, 4.19, 19.43], [2.09, 6.28, 19.43], [-2.07, 2.12, 22.4], [0.02, 4.21, 22.4], [0.1, 4.26, 25.31], [-2.0, 2.17, 25.41], [2.66, 3.61, 48.43], [-0.83, 2.91, 48.31], [0.57, 1.52, 45.53], [1.26, 5.01, 45.56], [2.65, 3.61, 42.68], [-0.84, 2.91, 42.68], [0.56, 1.51, 39.8], [1.26, 5.0, 39.8], [2.65, 3.61, 36.92], [-0.84, 2.91, 36.92], [0.56, 1.51, 34.04], [1.26, 5.0, 34.04], [2.67, 3.6, 31.13], [-0.85, 2.9, 31.27], [0.57, 1.56, 28.48], [1.16, 4.89, 28.23], [-0.13, 6.4, 48.43], [-3.63, 5.7, 48.31], [-2.22, 4.31, 45.53], [-1.53, 7.8, 45.56], [-0.14, 6.4, 42.68], [-3.63, 5.7, 42.68], [-2.23, 4.31, 39.8], [-1.53, 7.79, 39.8], [-0.14, 6.4, 36.92], [-3.63, 5.7, 36.92], [-2.23, 4.31, 34.04], [-1.53, 7.79, 34.04], [-0.13, 6.41, 31.14], [-3.59, 5.73, 31.27], [-2.2, 4.33, 28.46], [-1.42, 7.92, 28.21], [-2.92, 9.19, 48.43], [-6.42, 8.5, 48.31], [-5.02, 7.1, 45.53], [-4.32, 10.59, 45.56], [-2.93, 9.19, 42.68], [-6.42, 8.49, 42.68], [-5.02, 7.1, 39.8], [-4.32, 10.58, 39.8], [-2.93, 9.19, 36.92], [-6.42, 8.49, 36.92], [-5.02, 7.1, 34.04], [-4.32, 10.58, 34.04], [-2.92, 9.22, 31.14], [-6.4, 8.51, 31.27], [-5.03, 7.07, 28.49], [-4.28, 10.63, 28.1]], "relaxed_positions_A": [[0.0, 8.37, 7.68], [-2.09, 6.28, 7.57], [-2.09, 6.28, 10.53], [-0.0, 8.37, 10.58], [-4.19, 4.19, 13.51], [-2.09, 6.28, 13.51], [-2.09, 6.28, 16.47], [-4.19, 4.19, 16.47], [-4.19, 4.19, 19.43], [-2.09, 6.28, 19.43], [-2.11, 6.25, 22.41], [-0.02, 8.35, 22.38], [-0.11, 8.31, 25.31], [-2.18, 6.21, 25.39], [-4.19, 8.37, 7.68], [-2.09, 10.46, 7.57], [-6.28, 6.28, 10.53], [-4.19, 8.37, 10.58], [-4.19, 8.37, 13.51], [-2.09, 10.47, 13.51], [-6.28, 6.28, 16.47], [-4.19, 8.37, 16.47], [-4.19, 8.37, 19.43], [-2.09, 10.47, 19.43], [-6.25, 6.3, 22.37], [-4.16, 8.39, 22.36], [-4.11, 8.48, 25.24], [-6.21, 6.35, 25.3], [-4.19, 12.56, 7.68], [-6.28, 10.46, 7.57], [-6.28, 10.47, 10.53], [4.18, 4.19, 10.58], [0.0, 0.0, 13.51], [2.09, 2.09, 13.51], [2.09, 2.09, 16.47], [0.0, 0.0, 16.47], [0.0, 0.0, 19.43], [2.09, 2.09, 19.43], [2.07, 2.08, 22.38], [4.16, 4.17, 22.37], [-4.25, 12.44, 25.27], [-6.35, 10.38, 25.32], [0.0, 4.19, 7.68], [2.09, 6.28, 7.57], [-2.09, 2.09, 10.53], [-0.0, 4.19, 10.58], [0.0, 4.19, 13.51], [2.09, 6.28, 13.51], [-2.09, 2.09, 16.47], [0.0, 4.19, 16.47], [0.0, 4.19, 19.43], [2.09, 6.28, 19.43], [-2.07, 2.12, 22.42], [0.02, 4.21, 22.39], [0.1, 4.26, 25.32], [-2.0, 2.17, 25.41], [2.66, 3.61, 48.46], [-0.83, 2.92, 48.33], [0.57, 1.52, 45.55], [1.26, 5.01, 45.59], [2.66, 3.61, 42.71], [-0.83, 2.91, 42.71], [0.56, 1.52, 39.83], [1.26, 5.01, 39.83], [2.66, 3.61, 36.95], [-0.83, 2.91, 36.95], [0.56, 1.52, 34.07], [1.26, 5.01, 34.07], [2.66, 3.6, 31.16], [-0.85, 2.9, 31.28], [0.58, 1.57, 28.5], [1.14, 4.89, 28.23], [-0.13, 6.4, 48.46], [-3.62, 5.71, 48.33], [-2.22, 4.31, 45.55], [-1.53, 7.8, 45.59], [-0.14, 6.4, 42.71], [-3.62, 5.7, 42.71], [-2.23, 4.31, 39.83], [-1.53, 7.8, 39.83], [-0.14, 6.4, 36.95], [-3.62, 5.7, 36.95], [-2.23, 4.31, 34.07], [-1.53, 7.8, 34.07], [-0.13, 6.41, 31.17], [-3.59, 5.74, 31.28], [-2.21, 4.32, 28.49], [-1.41, 7.91, 28.2], [-2.92, 9.2, 48.46], [-6.41, 8.5, 48.33], [-5.01, 7.1, 45.55], [-4.32, 10.59, 45.59], [-2.93, 9.19, 42.71], [-6.41, 8.5, 42.71], [-5.02, 7.1, 39.83], [-4.32, 10.59, 39.83], [-2.93, 9.19, 36.95], [-6.41, 8.5, 36.95], [-5.02, 7.1, 34.07], [-4.32, 10.59, 34.07], [-2.91, 9.22, 31.17], [-6.4, 8.51, 31.27], [-5.04, 7.06, 28.51], [-4.28, 10.63, 28.11]], "largest_force_eV_per_A": 0.023}, "run_times": ["structure search with the learned potential PET-MAD and D3 (104 atoms): 96 s on 16 vCPUs (AMD EPYC).", "r²SCAN+rVV10 potentials and edges of a bulk crystal in our DFT code, 2 runs (2 atoms): 3 to 9 s each on 16 vCPUs (AMD EPYC).", "HSE06 band edges of a bulk crystal in our DFT code, 2 runs (2 atoms): 4 to 5 s each on 16 vCPUs (AMD EPYC).", "r²SCAN+rVV10 relaxation of a slab in our DFT code, 3 runs (48 to 104 atoms): 45 to 306 s each on 16 vCPUs (Intel Xeon).", "r²SCAN+rVV10 single point of a slab in our DFT code, 3 runs (48 to 104 atoms): 31 to 191 s each on 16 vCPUs (AMD EPYC, Intel Xeon)."]}